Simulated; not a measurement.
{"formula": "FrEuPS4", "space_group": "P2_1/m", "property": "effective masses", "method": {"name": "r²SCAN+rVV10 without spin–orbit coupling or phonons, as the bare bands' conductivity masses, averaged over each edge's carriers at 300 K", "program": "The DFT code and BoltzTraP2 26.3.1"}, "notes": ["A carrier's mass is the harmonic mean over directions.", "The distance to the next band is the least at one k-point, among the states within 0.1 eV of the edge.", "A density-of-states mass is that of one band with both spins which would hold as many carriers.", "The moments are held in their order, which a real crystal may have lost at 300 K. Another order, even of nearly the same energy, can halve or double a heavy mass.", "Values are capped at 50 mₑ. A heavier mass is only rough, and the interpolation's noise can make it far too light.", "r²SCAN+rVV10 puts europium's filled 4f states too high, so the holes here may be theirs where a real crystal's aren't.", "Coordinates of k are in the reciprocal axes of the conventional cell.", "The remaining notes are on the crystal's structure and ground state.", "Nearly all the compounds of Fr from which the hull is built are copies of like elements' compounds, so a missing competing phase is likelier than usual.", "r²SCAN can make the volume of a compound of divalent Eu 5% too small.", "r²SCAN puts europium's filled 4f states too high, so the real gap may be much wider than r²SCAN's.", "The ground state's two gaps alone don't show whether spin–orbit coupling has inverted the bands.", "With spin–orbit coupling a gap in r²SCAN+rVV10 is usually too narrow, unless the bands are inverted, so it needn't be nearer the real one than the gap without.", "r²SCAN+rVV10 can choose the wrong magnetic order, or give one to a crystal that really has none."], "caution": "Some of these results are doubtful; see the notes after them.", "values": {"electron_mass_mₑ": 0.66, "electron_masses_by_direction_mₑ": {"along b": 0.58, "at 3° from c": 0.63, "at 3° from the normal to the bc plane": 0.79}, "electron_density_of_states_mass_mₑ": 0.61, "effective_density_of_conduction_states_at_300_K_per_cm3": 1.2e+19, "conduction_bottom_at": "zone-boundary point k = (0.5, 0, 0)", "distance_to_the_next_conduction_band_of_its_spin_eV": 0.38, "distance_to_the_conduction_bottom_of_the_other_spin_eV": 0.0, "hole_mass_mₑ": "over 50", "hole_masses_by_direction_mₑ": {"along b": 25, "along a": "over 50", "normal to the ab plane": "over 50"}, "hole_density_of_states_mass_mₑ": 18, "effective_density_of_valence_states_at_300_K_per_cm3": 1.9e+21, "valence_top_at": "Γ", "distance_to_the_next_valence_band_of_its_spin_eV": 0.0, "distance_to_the_valence_top_of_the_other_spin_eV": 2.36}, "structure": {"cell": {"a": 6.239, "b": 6.776, "c": 9.799, "beta": 111.51}, "sites": [["Fr", "2e", 0.1792, 0.25, 0.4159], ["Eu", "2e", 0.2854, 0.25, 0.969], ["P", "2e", 0.6721, 0.25, 0.8127], ["S", "2e", 0.8574, 0.25, 0.0348], ["S", "2e", 0.8788, 0.25, 0.6944], ["S", "4f", 0.4657, 0.0045, 0.7709]], "relaxed_in": "r²SCAN+rVV10", "starting_structure": "a guess, made by putting other elements into another crystal's structure, with its cell estimated from like compounds, by learned potentials and a fit to DFT's volumes"}, "ground_state": {"method": "r²SCAN+rVV10", "program": "dft", "energy_above_hull_meV_per_atom": 0, "magnetic_order": "ferromagnetic", "kind_of_order_is_decided_in_this_method": false}, "notes_on_the_results": {"notes": ["Spin–orbit coupling, which is left out, takes much of r²SCAN+rVV10's gap, so the real masses may be far from these, and even several times lighter.", "The valence band comes within 0.02 eV of its top at the zone-boundary point k = (0.5, 0, 0) too.", "Holes, whose edge lies at Γ: 24.6 mₑ along b, 220 along a and 2200 normal to the ab plane, with a harmonic mean of 66. Their band comes within 0.02 eV of that edge at the zone-boundary point k = (0.5, 0, 0), where the gap counts as direct. Their density-of-states mass, that of one band with both spins which would hold as many carriers as all their valleys do, is 18.0 mₑ. At the edge's own wavevector, the next band of its spin lies 0.05 eV lower. Among the states within 0.1 eV of the edge, that vertical distance falls to zero. The other spin's edge lies about 2.36 eV lower.", "The gap of these bands, 0.39 eV, is well under HSE06's, 2.10, so their edges may be other states than the real ones, or have other shapes.", "The remaining notes are on the crystal's structure and ground state.", "The magnetic order is undecided, since the lowest states are too close to rank with confidence."], "on_the_method": {"known_error": "We have no test on magnets or on bands as narrow as its holes', whose masses depend strongly on the functional, and whose real carriers often hop as small polarons."}}, "run_times": {"this_property": ["r²SCAN+rVV10 single point with band energies, 6 runs (14 atoms, 96 k-points, spin-polarised): from 54 s (bands at 1 k-point) to 2.5 min (bands at 320 k-points) on 16 vCPUs (Intel Xeon), summing to 10 min.", "BoltzTraP2, band interpolation and Boltzmann transport (14 atoms, 18 bands, 342 irreducible k-points): 5 s on 4 vCPUs (AMD EPYC).", "Together these used 2.7 vCPU-hours."]}}